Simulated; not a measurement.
{"material": "P-62m TaN(11-20) on R-3m Sb₂Te₃(0001)", "family": "metals on semiconductors and insulators", "design": {"substrate": "Sb2Te3", "film": "TaN", "fit": 1}, "method": "One abrupt interface between two stoichiometric slabs in vacuum, at 0 K, with the film strained to the substrate. Indices are on the axes of each space group's standard setting. Each crystal was relaxed beforehand in r²SCAN+rVV10 in VASP. The learned potential PET-MAD ranked its faces and endings, and with D3 chose the arrangement, and but for magnetic metals and some other magnets set the film's thinning and inner displacements and each slab's far face, which DFT holds as they are. r²SCAN+rVV10 in our DFT code (PAW, 480 eV, dipole correction) relaxed up to 6 Å on each side of the interface, and the same atoms of each slab alone, for up to three pairs of endings. The values are those of the pair with the highest work of separation less the cost of its two cuts, which is the potential's less what the bare slabs gain in DFT. That pair's bare film is then compared, by its shape, with a table, made once beforehand, of the substrates that this library's calculations relaxed for the same cut of its face. Here the most like of them lies clearly above the lowest in a cell that tiles this one, of those with no more paired anions. So the film is also started from that lowest slab, strained to fit, and relaxed and run in the same way as the search's. It ends 0.43 J/m² lower, so the work of separation, the film's bare levels and the dipole are that film's. Band edges are those of the unstrained bulk crystals in HSE06, plus any spin–orbit shift, lined up by the atoms' potentials in each slab's middle, and followed to the interface along any field there. The spin–orbit shifts of Sb₂Te₃ are HSE06's own, on that build. They're how far the whole zone's edges move, against the mean potential, when the coupling is turned on.", "check_against_measurements": {"summary": "The barriers were compared with published measurements on 249 pairs, whatever face was measured and with a pair's two barriers related by its measured gap, and were 0.45 eV off for electrons and 0.53 for holes (root mean square), with the largest misses on wide gaps. Their differences between two substrates under one metal beat predicting none, though for electrons only narrowly without the gaps of over 5 eV, but those between two metals on one substrate didn't: they were 0.44 eV off against 0.38, though 70% of those measured at 0.2 eV or more had the right sign. The works were compared with those of 62 pairs, mostly from liquid drops on ceramics or glass and then raised by 28% (the median by which the solid metals' calculated surface energies exceed their liquids' measured surface tensions), and were 0.76 J/m² too high on average, most of all on nitrides, SiC and diamond, and their differences were worse than predicting none (1.04 against 0.54 J/m²). The dipole is unchecked. Where two metals' barriers were calculated to differ by 0.65 eV or more, the measured difference was typically a third of that, so a ranking of metals is the calculation's, and may not hold in real contacts. The 25 electron barriers that were calculated at 0.6 eV or less, with 1.5 eV or more for holes, were 0.5 eV too low on average. About a fifth of the library was added after this comparison: most of its magnets, ordered alloys and semimetals, every crystal of over 24 atoms, and those with Pr, Nd or a noble gas. Eleven electron barriers with those metals, seven of them Cr's, were then 0.77 eV off, or 0.43 without Cr on BN, which was 2.2 eV too low. Three more were stopped unfinished.", "properties": {"electron barrier": {"bar": "missed, with an error in a change of substrate of 0.63 eV, against a bar of 0.40 and 1.31 for predicting no change", "least_change_taken_as_resolved": "0.65 eV"}, "hole barrier": {"bar": "missed, with an error in a change of substrate of 0.80 eV, against a bar of 0.40 and 1.71 for predicting no change", "least_change_taken_as_resolved": "0.8 eV"}}, "failed": {"a barrier's change between two metals on one substrate": "an error of 0.44 eV, against a bar of 0.40 and 0.38 for predicting no change", "work of separation": "an error in a change of 1.04 J/m², against a bar of 0.45 and 0.54 for predicting no change"}}, "known_limit": "Against measurements of liquid metals on crystals with a gap, this method's works of separation did worse than predicting no change. They are those of ideal, clean faces, and can be many times the measured ones, above all on diamond, SiC and nitrides. Our DFT code often warns that a k-mesh, which is shifted off Γ, lacks the crystal's symmetry. For 107 bulk crystals with that warning, the HSE06 gaps were within 0.1 eV of VASP's. Its effect on the slabs is untested.", "warnings": ["Nothing tests how far the two crystals would react in time, or whether this interface could be grown. Other faces, endings or oxygen contents can give very different values."], "caution": "Some of these results are doubtful; see the notes after them.", "substrate": {"formula": "Sb2Te3", "space_group": "R-3m", "lattice_lengths_A": [4.282, 4.282, 31.137], "face": "(0001)", "cells_in_the_ending": 1, "outer_planes_before_relaxing": "Te, Sb at 1.7 Å", "on_the_relaxed_bare_face": "each element's outermost atom lies at a depth of 0.0 Å for Te and 1.7 Å for Sb", "hse06_gap_eV": null, "r2scan_rvv10_gap_without_spin_orbit_coupling_eV": 0.32, "spin_orbit_coupling_included": true, "bare_ionisation_energy_eV": null, "bare_electron_affinity_eV": null}, "film": {"formula": "TaN", "space_group": "P-62m", "lattice_lengths_A": [5.193, 5.193, 2.905], "face": "(11-20)", "cells_in_the_ending": 1, "outer_planes_before_relaxing": "N₂, N at 0.5 Å, Ta₃ at 1.0 Å, N₂ at 2.6 Å", "on_the_relaxed_bare_face": "each element's outermost atom lies at a depth of 0.0 Å for N and 0.6 Å for Ta", "note": "The lattice lengths are the unstrained crystal's, and the bare levels the strained film's.", "bare_work_function_eV": 5.21}, "fit": "5 cells of TaN(11-20) on 8 of Sb₂Te₃(0001), with [1-100] along [1-210], in 127.0 Å² and 270 atoms; the film is strained by +2.1% and −4.8% in the plane and +1.8% along its normal", "values": {"electron_barrier_eV": null, "hole_barrier_eV": null, "work_of_separation_J_per_m2": null, "shortest_distance_across_A": null, "interface_dipole_eV": null}, "standard_errors": {"electron_barrier_eV": null, "hole_barrier_eV": null, "interface_dipole_eV": null}, "definitions": {"electron_barrier_eV": "The substrate's conduction edge less the Fermi level.", "hole_barrier_eV": "The Fermi level less the substrate's valence edge.", "work_of_separation_J_per_m2": "The energy to part the interface into two relaxed slabs, with the film still strained.", "shortest_distance_across_A": "The shortest distance between an atom of the substrate and one of the film.", "interface_dipole_eV": "How far joining raises the film's levels against the substrate's, from where a common vacuum level puts them.", "standard_errors": "Rough allowances for tied endings, a field in a slab, charge in r²SCAN's bands or a semimetal's gap on the k-mesh. They aren't statistical, and leave out the method's own error."}, "search": ["Sb₂Te₃ ends, before relaxing and in one cell of its face, in Te, Sb at 1.7 Å", "TaN ends, before relaxing and in one cell of its face, in N₂, N at 0.5 Å, Ta₃ at 1.0 Å, N₂ at 2.6 Å"], "other_endings": [], "bonding": null, "structure": {"cell_A": [[8.564, 0.0, 0.0], [0.0, 14.834, 0.0], [0.0, 0.0, 56.0]], "symbols": "Te Sb Te Sb Te Te Sb Te Sb Te Te Sb Te Sb Te Te Sb Te Sb Te Te Sb Te Sb Te Te Sb Te Sb Te Te Sb Te Sb Te Te Sb Te Sb Te Te Sb Te Sb Te Te Sb Te Sb Te Te Sb Te Sb Te Te Sb Te Sb Te Te Sb Te Sb Te Te Sb Te Sb Te Te Sb Te Sb Te Te Sb Te Sb Te Te Sb Te Sb Te Te Sb Te Sb Te Te Sb Te Sb Te Te Sb Te Sb Te Te Sb Te Sb Te Te Sb Te Sb Te Te Sb Te Sb Te Te Sb Te Sb Te Ta Ta Ta N N N Ta Ta Ta N N N Ta Ta Ta N N N Ta Ta Ta N N N Ta Ta Ta N N N Ta Ta Ta N N N Ta Ta Ta N N N Ta Ta Ta N N N Ta Ta Ta N N N Ta Ta Ta N N N Ta Ta Ta N N N Ta Ta Ta N N N Ta Ta Ta N N N Ta Ta Ta N N N Ta Ta Ta N N N Ta Ta Ta N N N Ta Ta Ta N N N Ta Ta Ta N N N Ta Ta Ta N N N Ta Ta Ta N N N Ta Ta Ta N N N Ta Ta Ta N N N Ta Ta Ta N N N Ta Ta Ta N N N Ta Ta Ta N N N", "substrate_atoms": 120, "positions_from_the_learned_potential_A": [[0.0, 0.0, 6.6], [2.15, 1.24, 8.3], [0.0, 2.47, 10.27], [2.14, 3.71, 12.24], [2.14, 1.24, 13.94], [0.0, 2.47, 16.97], [0.0, 0.0, 18.67], [2.14, 1.24, 20.64], [8.56, 2.47, 22.61], [2.14, 3.71, 24.32], [2.14, 1.24, 27.34], [0.0, 2.47, 29.05], [8.54, 14.83, 31.03], [2.13, 1.25, 32.98], [8.55, 2.49, 34.71], [4.29, 0.0, 6.6], [6.43, 1.24, 8.3], [4.28, 2.47, 10.27], [6.42, 3.71, 12.24], [6.42, 1.24, 13.94], [4.28, 2.47, 16.97], [4.28, 0.0, 18.67], [6.42, 1.24, 20.64], [4.28, 2.47, 22.61], [6.42, 3.71, 24.32], [6.42, 1.24, 27.34], [4.28, 2.47, 29.05], [4.28, 0.01, 31.02], [6.41, 1.26, 33.03], [4.23, 2.53, 34.66], [2.15, 3.71, 6.6], [4.29, 4.95, 8.3], [2.14, 6.18, 10.27], [4.28, 7.42, 12.24], [4.28, 4.94, 13.94], [2.14, 6.18, 16.97], [2.14, 3.71, 18.67], [4.28, 4.94, 20.64], [2.14, 6.18, 22.61], [4.28, 7.42, 24.32], [4.28, 4.94, 27.34], [2.14, 6.18, 29.05], [2.15, 3.72, 31.0], [4.28, 4.95, 32.96], [2.17, 6.17, 34.65], [0.0, 7.42, 6.6], [2.15, 8.66, 8.3], [0.0, 9.89, 10.27], [2.14, 11.13, 12.24], [2.14, 8.65, 13.94], [0.0, 9.89, 16.97], [0.0, 7.42, 18.67], [2.14, 8.65, 20.64], [8.56, 9.89, 22.61], [2.14, 11.13, 24.32], [2.14, 8.65, 27.34], [0.0, 9.89, 29.05], [8.54, 7.41, 30.99], [2.12, 8.63, 32.98], [8.54, 9.85, 34.71], [6.43, 3.71, 6.6], [0.0, 4.95, 8.3], [6.43, 6.18, 10.27], [8.56, 7.42, 12.24], [8.56, 4.94, 13.94], [6.42, 6.18, 16.97], [6.42, 3.71, 18.67], [8.56, 4.94, 20.64], [6.42, 6.18, 22.61], [8.56, 7.42, 24.32], [0.0, 4.94, 27.34], [6.42, 6.18, 29.05], [6.43, 3.7, 31.0], [8.56, 4.94, 33.01], [6.44, 6.16, 34.69], [4.29, 7.42, 6.6], [6.43, 8.66, 8.3], [4.28, 9.89, 10.27], [6.42, 11.13, 12.24], [6.42, 8.65, 13.94], [4.28, 9.89, 16.97], [4.28, 7.42, 18.67], [6.42, 8.65, 20.64], [4.28, 9.89, 22.61], [6.42, 11.13, 24.32], [6.42, 8.65, 27.34], [4.28, 9.89, 29.05], [4.27, 7.43, 30.99], [6.42, 8.64, 33.02], [4.22, 9.85, 34.63], [2.15, 11.13, 6.6], [4.29, 12.36, 8.3], [2.14, 13.6, 10.27], [4.28, 14.83, 12.24], [4.28, 12.36, 13.94], [2.14, 13.6, 16.97], [2.14, 11.13, 18.67], [4.28, 12.36, 20.64], [2.14, 13.6, 22.61], [4.28, 14.83, 24.32], [4.28, 12.36, 27.34], [2.14, 13.6, 29.05], [2.15, 11.13, 31.0], [4.28, 12.35, 32.97], [2.19, 13.62, 34.62], [6.43, 11.13, 6.6], [0.0, 12.36, 8.3], [6.43, 13.6, 10.27], [8.56, 14.83, 12.24], [8.56, 12.36, 13.94], [6.42, 13.6, 16.97], [6.42, 11.13, 18.67], [8.56, 12.36, 20.64], [6.42, 13.6, 22.61], [8.56, 14.83, 24.32], [0.0, 12.36, 27.34], [6.42, 13.6, 29.05], [6.44, 11.12, 31.01], [0.0, 12.36, 33.0], [6.45, 13.6, 34.68], [3.42, 13.43, 49.4], [0.62, 0.09, 49.07], [6.22, 0.09, 49.06], [7.71, 13.44, 49.1], [1.89, 13.44, 48.13], [4.94, 13.44, 48.11], [7.69, 13.43, 46.75], [4.85, 0.09, 46.52], [1.97, 0.09, 46.53], [3.41, 13.44, 45.97], [6.09, 13.44, 45.55], [0.73, 13.44, 45.56], [3.41, 13.44, 43.97], [0.57, 0.09, 43.92], [6.25, 0.09, 43.92], [7.69, 13.44, 43.37], [1.74, 13.42, 42.86], [5.07, 13.46, 42.86], [7.69, 13.44, 41.34], [4.85, 0.1, 41.28], [1.96, 0.09, 41.28], [3.41, 13.44, 40.71], [6.03, 13.44, 40.22], [0.78, 13.44, 40.23], [3.41, 13.44, 38.65], [0.6, 0.1, 38.57], [6.22, 0.09, 38.55], [7.69, 13.44, 38.08], [1.74, 13.44, 37.7], [5.07, 13.44, 37.68], [3.42, 1.57, 49.4], [0.62, 3.05, 49.07], [6.22, 3.05, 49.06], [7.71, 1.57, 49.1], [1.89, 1.57, 48.13], [4.94, 1.57, 48.11], [7.69, 1.57, 46.75], [4.85, 3.06, 46.52], [1.97, 3.05, 46.53], [3.41, 1.57, 45.97], [6.09, 1.57, 45.55], [0.73, 1.57, 45.56], [3.41, 1.57, 43.97], [0.57, 3.06, 43.92], [6.25, 3.06, 43.92], [7.69, 1.57, 43.37], [1.74, 1.56, 42.86], [5.07, 1.59, 42.86], [7.69, 1.58, 41.33], [4.86, 3.06, 41.27], [1.96, 3.05, 41.27], [3.41, 1.58, 40.69], [6.03, 1.58, 40.22], [0.78, 1.57, 40.22], [3.41, 1.57, 38.63], [0.61, 3.06, 38.53], [6.22, 3.06, 38.54], [7.69, 1.57, 38.08], [1.75, 1.55, 37.66], [5.08, 1.56, 37.67], [3.42, 4.53, 49.4], [0.62, 6.02, 49.07], [6.22, 6.02, 49.06], [7.71, 4.54, 49.1], [1.89, 4.54, 48.13], [4.94, 4.54, 48.11], [7.69, 4.53, 46.75], [4.85, 6.02, 46.52], [1.97, 6.02, 46.53], [3.41, 4.54, 45.97], [6.09, 4.54, 45.55], [0.73, 4.54, 45.56], [3.41, 4.54, 43.97], [0.57, 6.02, 43.92], [6.25, 6.02, 43.92], [7.69, 4.54, 43.37], [1.74, 4.52, 42.86], [5.07, 4.56, 42.86], [7.69, 4.54, 41.33], [4.85, 6.03, 41.27], [1.96, 6.02, 41.27], [3.41, 4.54, 40.69], [6.04, 4.55, 40.21], [0.78, 4.53, 40.21], [3.41, 4.54, 38.62], [0.61, 6.03, 38.54], [6.21, 6.03, 38.52], [7.69, 4.54, 38.07], [1.75, 4.54, 37.65], [5.07, 4.52, 37.65], [3.42, 7.5, 49.4], [0.62, 8.99, 49.07], [6.22, 8.99, 49.06], [7.71, 7.5, 49.1], [1.89, 7.5, 48.13], [4.94, 7.5, 48.11], [7.69, 7.5, 46.75], [4.85, 8.99, 46.52], [1.97, 8.99, 46.53], [3.41, 7.5, 45.97], [6.09, 7.5, 45.55], [0.73, 7.5, 45.56], [3.41, 7.51, 43.97], [0.57, 8.99, 43.92], [6.25, 8.99, 43.92], [7.69, 7.51, 43.37], [1.74, 7.49, 42.86], [5.07, 7.52, 42.86], [7.69, 7.51, 41.33], [4.85, 8.99, 41.27], [1.96, 8.98, 41.27], [3.41, 7.51, 40.69], [6.04, 7.51, 40.21], [0.78, 7.5, 40.21], [3.41, 7.52, 38.63], [0.61, 9.0, 38.54], [6.22, 8.99, 38.55], [7.69, 7.51, 38.07], [1.75, 7.51, 37.66], [5.07, 7.53, 37.65], [3.42, 10.47, 49.4], [0.62, 11.95, 49.07], [6.22, 11.95, 49.06], [7.71, 10.47, 49.1], [1.89, 10.47, 48.13], [4.94, 10.47, 48.11], [7.69, 10.47, 46.75], [4.85, 11.96, 46.52], [1.97, 11.95, 46.53], [3.41, 10.47, 45.97], [6.09, 10.47, 45.55], [0.73, 10.47, 45.56], [3.41, 10.47, 43.97], [0.57, 11.96, 43.92], [6.25, 11.96, 43.92], [7.69, 10.47, 43.37], [1.74, 10.46, 42.86], [5.07, 10.49, 42.86], [7.69, 10.47, 41.33], [4.85, 11.96, 41.28], [1.96, 11.95, 41.28], [3.41, 10.47, 40.7], [6.03, 10.48, 40.22], [0.78, 10.46, 40.22], [3.41, 10.48, 38.64], [0.6, 11.96, 38.57], [6.22, 11.97, 38.56], [7.69, 10.48, 38.08], [1.75, 10.49, 37.67], [5.08, 10.48, 37.67]], "relaxed_positions_A": [[0.0, 0.0, 6.6], [2.15, 1.24, 8.3], [0.0, 2.47, 10.27], [2.14, 3.71, 12.24], [2.14, 1.24, 13.94], [0.0, 2.47, 16.97], [0.0, 0.0, 18.67], [2.14, 1.24, 20.64], [8.56, 2.47, 22.61], [2.14, 3.71, 24.32], [2.14, 1.24, 27.34], [0.0, 2.47, 29.05], [8.55, 14.83, 31.02], [2.15, 1.25, 33.01], [8.57, 2.5, 34.72], [4.29, 0.0, 6.6], [6.43, 1.24, 8.3], [4.28, 2.47, 10.27], [6.42, 3.71, 12.24], [6.42, 1.24, 13.94], [4.28, 2.47, 16.97], [4.28, 0.0, 18.67], [6.42, 1.24, 20.64], [4.28, 2.47, 22.61], [6.42, 3.71, 24.32], [6.42, 1.24, 27.34], [4.28, 2.47, 29.05], [4.29, 0.01, 31.02], [6.42, 1.25, 33.02], [4.25, 2.51, 34.7], [2.15, 3.71, 6.6], [4.29, 4.95, 8.3], [2.14, 6.18, 10.27], [4.28, 7.42, 12.24], [4.28, 4.94, 13.94], [2.14, 6.18, 16.97], [2.14, 3.71, 18.67], [4.28, 4.94, 20.64], [2.14, 6.18, 22.61], [4.28, 7.42, 24.32], [4.28, 4.94, 27.34], [2.14, 6.18, 29.05], [2.14, 3.72, 31.0], [4.26, 4.94, 33.01], [2.16, 6.19, 34.7], [0.0, 7.42, 6.6], [2.15, 8.66, 8.3], [0.0, 9.89, 10.27], [2.14, 11.13, 12.24], [2.14, 8.65, 13.94], [0.0, 9.89, 16.97], [0.0, 7.42, 18.67], [2.14, 8.65, 20.64], [8.56, 9.89, 22.61], [2.14, 11.13, 24.32], [2.14, 8.65, 27.34], [0.0, 9.89, 29.05], [8.55, 7.42, 30.99], [2.15, 8.64, 33.01], [8.56, 9.87, 34.71], [6.43, 3.71, 6.6], [0.0, 4.95, 8.3], [6.43, 6.18, 10.27], [8.56, 7.42, 12.24], [8.56, 4.94, 13.94], [6.42, 6.18, 16.97], [6.42, 3.71, 18.67], [8.56, 4.94, 20.64], [6.42, 6.18, 22.61], [8.56, 7.42, 24.32], [0.0, 4.94, 27.34], [6.42, 6.18, 29.05], [6.43, 3.71, 31.0], [8.56, 4.95, 33.03], [6.43, 6.18, 34.72], [4.29, 7.42, 6.6], [6.43, 8.66, 8.3], [4.28, 9.89, 10.27], [6.42, 11.13, 12.24], [6.42, 8.65, 13.94], [4.28, 9.89, 16.97], [4.28, 7.42, 18.67], [6.42, 8.65, 20.64], [4.28, 9.89, 22.61], [6.42, 11.13, 24.32], [6.42, 8.65, 27.34], [4.28, 9.89, 29.05], [4.28, 7.42, 30.98], [6.43, 8.65, 33.03], [4.25, 9.87, 34.7], [2.15, 11.13, 6.6], [4.29, 12.36, 8.3], [2.14, 13.6, 10.27], [4.28, 14.83, 12.24], [4.28, 12.36, 13.94], [2.14, 13.6, 16.97], [2.14, 11.13, 18.67], [4.28, 12.36, 20.64], [2.14, 13.6, 22.61], [4.28, 14.83, 24.32], [4.28, 12.36, 27.34], [2.14, 13.6, 29.05], [2.15, 11.13, 30.99], [4.27, 12.35, 32.99], [2.16, 13.62, 34.67], [6.43, 11.13, 6.6], [0.0, 12.36, 8.3], [6.43, 13.6, 10.27], [8.56, 14.83, 12.24], [8.56, 12.36, 13.94], [6.42, 13.6, 16.97], [6.42, 11.13, 18.67], [8.56, 12.36, 20.64], [6.42, 13.6, 22.61], [8.56, 14.83, 24.32], [0.0, 12.36, 27.34], [6.42, 13.6, 29.05], [6.44, 11.12, 31.0], [-0.0, 12.38, 32.99], [6.44, 13.6, 34.69], [3.42, 13.44, 49.38], [0.61, 0.09, 49.06], [6.22, 0.09, 49.05], [7.71, 13.44, 49.08], [1.89, 13.44, 48.12], [4.94, 13.44, 48.1], [7.69, 13.44, 46.74], [4.85, 0.09, 46.51], [1.97, 0.09, 46.52], [3.41, 13.44, 45.96], [6.09, 13.44, 45.54], [0.73, 13.44, 45.54], [3.41, 13.44, 43.96], [0.57, 0.09, 43.91], [6.25, 0.09, 43.91], [7.69, 13.44, 43.36], [1.74, 13.43, 42.85], [5.07, 13.46, 42.85], [7.69, 13.44, 41.31], [4.85, 0.1, 41.27], [1.96, 0.09, 41.27], [3.41, 13.44, 40.73], [6.01, 13.45, 40.24], [0.8, 13.44, 40.24], [3.41, 13.44, 38.69], [0.6, 0.09, 38.57], [6.21, 0.09, 38.57], [7.69, 13.44, 38.09], [1.75, 13.44, 37.71], [5.05, 13.44, 37.69], [3.42, 1.57, 49.38], [0.61, 3.05, 49.06], [6.22, 3.05, 49.05], [7.71, 1.57, 49.08], [1.89, 1.57, 48.12], [4.94, 1.57, 48.1], [7.69, 1.57, 46.74], [4.85, 3.06, 46.51], [1.97, 3.06, 46.52], [3.41, 1.57, 45.96], [6.09, 1.57, 45.54], [0.73, 1.57, 45.54], [3.41, 1.58, 43.96], [0.57, 3.06, 43.91], [6.25, 3.06, 43.91], [7.69, 1.57, 43.36], [1.74, 1.56, 42.85], [5.07, 1.59, 42.85], [7.69, 1.58, 41.3], [4.85, 3.07, 41.27], [1.96, 3.05, 41.27], [3.41, 1.58, 40.73], [6.01, 1.58, 40.23], [0.8, 1.57, 40.23], [3.41, 1.57, 38.68], [0.6, 3.06, 38.55], [6.21, 3.06, 38.56], [7.69, 1.57, 38.08], [1.76, 1.56, 37.68], [5.06, 1.57, 37.69], [3.42, 4.54, 49.38], [0.61, 6.02, 49.06], [6.22, 6.02, 49.05], [7.71, 4.54, 49.08], [1.89, 4.54, 48.12], [4.94, 4.54, 48.1], [7.69, 4.54, 46.74], [4.85, 6.02, 46.51], [1.97, 6.02, 46.52], [3.41, 4.54, 45.96], [6.09, 4.54, 45.54], [0.73, 4.54, 45.54], [3.41, 4.54, 43.96], [0.57, 6.03, 43.91], [6.25, 6.03, 43.91], [7.69, 4.54, 43.36], [1.74, 4.53, 42.85], [5.07, 4.56, 42.85], [7.69, 4.54, 41.3], [4.86, 6.03, 41.26], [1.96, 6.02, 41.27], [3.41, 4.54, 40.72], [6.01, 4.55, 40.22], [0.8, 4.54, 40.23], [3.41, 4.54, 38.67], [0.6, 6.02, 38.56], [6.21, 6.03, 38.54], [7.69, 4.54, 38.07], [1.76, 4.54, 37.67], [5.06, 4.53, 37.67], [3.42, 7.5, 49.38], [0.61, 8.99, 49.06], [6.22, 8.99, 49.05], [7.71, 7.51, 49.08], [1.89, 7.5, 48.12], [4.94, 7.5, 48.1], [7.69, 7.5, 46.74], [4.85, 8.99, 46.51], [1.97, 8.99, 46.52], [3.41, 7.51, 45.96], [6.09, 7.51, 45.54], [0.73, 7.51, 45.54], [3.41, 7.51, 43.96], [0.57, 8.99, 43.91], [6.25, 8.99, 43.91], [7.69, 7.51, 43.36], [1.74, 7.49, 42.85], [5.07, 7.52, 42.85], [7.69, 7.51, 41.3], [4.85, 9.0, 41.27], [1.96, 8.98, 41.27], [3.41, 7.51, 40.72], [6.01, 7.51, 40.23], [0.8, 7.51, 40.23], [3.41, 7.51, 38.67], [0.6, 8.99, 38.56], [6.21, 8.99, 38.56], [7.69, 7.51, 38.07], [1.76, 7.51, 37.68], [5.05, 7.52, 37.67], [3.42, 10.47, 49.38], [0.61, 11.96, 49.06], [6.22, 11.95, 49.05], [7.71, 10.47, 49.08], [1.89, 10.47, 48.12], [4.94, 10.47, 48.1], [7.69, 10.47, 46.74], [4.85, 11.96, 46.51], [1.97, 11.96, 46.52], [3.41, 10.47, 45.96], [6.09, 10.47, 45.54], [0.73, 10.47, 45.54], [3.41, 10.48, 43.96], [0.57, 11.96, 43.91], [6.25, 11.96, 43.91], [7.69, 10.47, 43.36], [1.74, 10.46, 42.85], [5.07, 10.49, 42.85], [7.69, 10.47, 41.31], [4.85, 11.96, 41.27], [1.96, 11.95, 41.27], [3.41, 10.47, 40.73], [6.01, 10.48, 40.24], [0.8, 10.47, 40.24], [3.41, 10.48, 38.68], [0.6, 11.96, 38.58], [6.22, 11.96, 38.57], [7.69, 10.48, 38.09], [1.76, 10.48, 37.69], [5.07, 10.49, 37.69]], "largest_force_eV_per_A": 0.03}, "notes_on_the_results": {"warnings": ["Over the whole zone, and with spin–orbit coupling, HSE06 leaves Sb₂Te₃ next to no gap, so it has no band edges to line up.", "The Fermi level has reached r²SCAN's own valence band, whose carriers hold it back, so the barriers are less sure. The edges are read just behind the relaxed atoms.", "Alone, the slab of TaN has rearranged, moving an atom of Ta by 1.5 Å. Its bare levels are that slab's, and the work is measured against it.", "The joined cell is the search's own, and wasn't started again from the lower bare film, so it may not be the lowest. A lower one would have a higher work, and could have another line-up and dipole.", "The comparison with measurements had each search's own bare slabs and joined cell, so it doesn't test a work that is found this way."], "why_null": "Values of hse06_gap_eV, bare_ionisation_energy_eV, bare_electron_affinity_eV, electron_barrier_eV, hole_barrier_eV, work_of_separation_J_per_m2, interface_dipole_eV, shortest_distance_across_A and bonding that aren't known to be sound are left out."}, "run_times": ["structure search with the learned potential PET-MAD and D3 (270 atoms): 496 s on 16 vCPUs (AMD EPYC).", "r²SCAN+rVV10 potentials and edges of a bulk crystal in our DFT code (5 atoms): 5 s on 16 vCPUs (AMD EPYC).", "HSE06 band edges of a bulk crystal in our DFT code (5 atoms): 10 s on 16 vCPUs (AMD EPYC).", "r²SCAN+rVV10 relaxation of a slab in our DFT code, 3 runs (120 to 270 atoms): 190 to 2,530 s each on 16 vCPUs (Intel Xeon).", "r²SCAN+rVV10 single point of a slab in our DFT code (270 atoms): 901 s on 60 vCPUs (Intel Xeon).", "r²SCAN+rVV10 single point of a slab in our DFT code, 2 runs (120 to 150 atoms): 149 to 353 s each on 16 vCPUs (Intel Xeon).", "r²SCAN+rVV10 relaxation of the film that starts from the table's slab in our DFT code (150 atoms): 154 s on 16 vCPUs (Intel Xeon).", "r²SCAN+rVV10 single point of the film that starts from the table's slab in our DFT code (150 atoms): 86 s on 16 vCPUs (Intel Xeon).", "HSE06 band edges of Sb₂Te₃, at listed points and over the zone, in our DFT code (5 atoms): 10 s on 16 vCPUs (AMD EPYC).", "HSE06 band edges of Sb₂Te₃ over the zone, without and with spin–orbit coupling, each started from r²SCAN, in our DFT code (5 atoms): 398 s on 16 vCPUs (Intel Xeon)."]}